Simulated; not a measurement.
{"material": "P6₃/mmc Zr(0001) on F-43m BP(111)B", "family": "metals on semiconductors and insulators", "design": {"substrate": "BP", "film": "Zr", "fit": 1}, "method": "One abrupt interface between two stoichiometric slabs in vacuum, at 0 K, with the film strained to the substrate. Indices are on the axes of each space group's standard setting. Each crystal was relaxed beforehand in r²SCAN+rVV10 in VASP. The learned potential PET-MAD ranked its faces and endings, and with D3 chose the arrangement, and but for magnetic metals and some other magnets set the film's thinning and inner displacements and each slab's far face, which DFT holds as they are. r²SCAN+rVV10 in our DFT code (PAW, 480 eV, dipole correction) relaxed up to 6 Å on each side of the interface, and the same atoms of each slab alone, for up to three pairs of endings. The values are those of the pair whose joined cell has the lowest energy in that DFT, once their unlike far faces are allowed for. The joined cells have the same atoms, and what one far face costs more than another is taken from single points of the same method, on slabs as wide as one repeat of the ending, which have those far faces, as the potential relaxed them, under the same top. Band edges are those of the unstrained bulk crystals in HSE06, plus any spin–orbit shift, lined up by the atoms' potentials in each slab's middle, and followed to the interface along any field there.", "check_against_measurements": {"summary": "The barriers were compared with published measurements on 249 pairs, whatever face was measured and with a pair's two barriers related by its measured gap, and were 0.45 eV off for electrons and 0.53 for holes (root mean square), with the largest misses on wide gaps. Their differences between two substrates under one metal beat predicting none, though for electrons only narrowly without the gaps of over 5 eV, but those between two metals on one substrate didn't: they were 0.44 eV off against 0.38, though 70% of those measured at 0.2 eV or more had the right sign. The works were compared with those of 62 pairs, mostly from liquid drops on ceramics or glass and then raised by 28% (the median by which the solid metals' calculated surface energies exceed their liquids' measured surface tensions), and were 0.76 J/m² too high on average, most of all on nitrides, SiC and diamond, and their differences were worse than predicting none (1.04 against 0.54 J/m²). The dipole is unchecked. Where two metals' barriers were calculated to differ by 0.65 eV or more, the measured difference was typically a third of that, so a ranking of metals is the calculation's, and may not hold in real contacts. The 25 electron barriers that were calculated at 0.6 eV or less, with 1.5 eV or more for holes, were 0.5 eV too low on average. About a fifth of the library was added after this comparison: most of its magnets, ordered alloys and semimetals, every crystal of over 24 atoms, and those with Pr, Nd or a noble gas. Eleven electron barriers with those metals, seven of them Cr's, were then 0.77 eV off, or 0.43 without Cr on BN, which was 2.2 eV too low. Three more were stopped unfinished.", "properties": {"electron barrier": {"bar": "missed, with an error in a change of substrate of 0.63 eV, against a bar of 0.40 and 1.31 for predicting no change", "least_change_taken_as_resolved": "0.65 eV"}, "hole barrier": {"bar": "missed, with an error in a change of substrate of 0.80 eV, against a bar of 0.40 and 1.71 for predicting no change", "least_change_taken_as_resolved": "0.8 eV"}}, "failed": {"a barrier's change between two metals on one substrate": "an error of 0.44 eV, against a bar of 0.40 and 0.38 for predicting no change", "work of separation": "an error in a change of 1.04 J/m², against a bar of 0.45 and 0.54 for predicting no change"}}, "known_limit": "Against measurements of liquid metals on crystals with a gap, this method's works of separation did worse than predicting no change. They are those of ideal, clean faces, and can be many times the measured ones, above all on diamond, SiC and nitrides. Our DFT code often warns that a k-mesh, which is shifted off Γ, lacks the crystal's symmetry. For 107 bulk crystals with that warning, the HSE06 gaps were within 0.1 eV of VASP's. Its effect on the slabs is untested.", "warnings": ["Nothing tests how far the two crystals would react in time, or whether this interface could be grown. Other faces, endings or oxygen contents can give very different values."], "caution": "Some of these results are doubtful; see the notes after them.", "substrate": {"formula": "BP", "space_group": "F-43m", "lattice_lengths_A": [4.527, 4.527, 4.527], "face": "(111)B", "cells_in_the_ending": 4, "outer_planes_before_relaxing": "B, P₄ at 2.0 Å, B₄ at 2.6 Å", "on_the_relaxed_bare_face": "each element's outermost atom lies at a depth of 0.0 Å for B and 0.6 Å for P", "hse06_gap_eV": 1.95, "r2scan_rvv10_gap_without_spin_orbit_coupling_eV": 1.38, "spin_orbit_coupling_included": false, "bare_ionisation_energy_eV": 5.72, "bare_electron_affinity_eV": 3.78}, "film": {"formula": "Zr", "space_group": "P6_3/mmc", "lattice_lengths_A": [3.236, 3.236, 5.14], "face": "(0001)", "cells_in_the_ending": 1, "outer_planes_before_relaxing": "Zr, Zr at 2.6 Å", "note": "The lattice lengths are the unstrained crystal's, and the bare levels the strained film's.", "bare_work_function_eV": 4.4}, "fit": "4 cells of Zr(0001) on 4 of BP(111)B, with [2-1-10] along [10-1], in 35.5 Å² and 92 atoms; the film is strained by −1.1% and −1.1% in the plane and +0.8% along its normal", "values": {"electron_barrier_eV": 0.55, "hole_barrier_eV": 1.4, "work_of_separation_J_per_m2": 3.7, "shortest_distance_across_A": 2.09, "interface_dipole_eV": 0.08}, "standard_errors": {}, "definitions": {"electron_barrier_eV": "The substrate's conduction edge less the Fermi level.", "hole_barrier_eV": "The Fermi level less the substrate's valence edge.", "work_of_separation_J_per_m2": "The energy to part the interface into two relaxed slabs, with the film still strained.", "shortest_distance_across_A": "The shortest distance between an atom of the substrate and one of the film.", "interface_dipole_eV": "How far joining raises the film's levels against the substrate's, from where a common vacuum level puts them."}, "search": ["the learned potential PET-MAD, with D3's dispersion, relaxed 32 placings of 2 pairs of endings, and has a work of separation of 4.03 J/m² for this one", "BP(111)B is made neutral by a partly filled outer plane, and ends, before relaxing and in 4 cells of its face, in B, P₄ at 2.0 Å, B₄ at 2.6 Å", "Zr ends, before relaxing and in one cell of its face, in Zr, Zr at 2.6 Å"], "other_endings": ["in the same DFT with BP ending in P₃, B₄ at 0.7 Å, P₄ at 2.6 Å, which ranks 0.15 J/m² behind: electron barrier 0.56 eV, hole barrier 1.39 eV, dipole −0.65 eV and work of separation 3.83 J/m², with a bare ionisation energy of 6.44 eV for BP and Zr–P nearest across (its joined cell's furthest atom, of B, moved 0.74 Å; less sure, for states deep in a bare slab's gap)"], "bonding": "shortest distance across 2.09 Å (Zr–B, the film's atom first); contacts within 1.17 times their covalent radii and 0.7 Å of both atoms' shortest: Zr–B 14.1 per nm² at 2.09–2.90 Å, Zr–P 25.4 per nm² at 2.76–2.91 Å", "structure": {"cell_A": [[6.402, 0.0, 0.0], [-3.201, 5.544, 0.0], [0.0, 0.0, 48.0]], "symbols": "B B B P P P P B B B B P P P P B B B B P P P P B B B B P P P P B B B B P P P P B B B B P P P P B B B B P P P P B B B B P P P P B B B B P P P P B Zr Zr Zr Zr Zr Zr Zr Zr Zr Zr Zr Zr Zr Zr Zr Zr Zr Zr Zr Zr", "substrate_atoms": 72, "positions_from_the_learned_potential_A": [[-1.55, 2.75, 7.25], [0.0, 0.06, 7.25], [1.55, 2.75, 7.25], [1.67, 0.9, 7.43], [-0.0, 3.78, 7.42], [4.74, 0.89, 7.43], [3.2, 3.7, 7.48], [0.0, 3.71, 9.47], [1.61, 0.92, 9.47], [3.2, 3.7, 9.52], [4.8, 0.92, 9.47], [3.2, 1.84, 10.13], [1.6, 4.63, 10.13], [0.0, 1.85, 10.11], [-1.59, 4.62, 10.13], [1.6, 4.62, 12.08], [3.2, 1.85, 12.08], [-1.6, 4.62, 12.08], [0.0, 1.85, 12.08], [-1.6, 2.77, 12.74], [-0.0, 0.0, 12.74], [1.6, 2.77, 12.74], [3.2, 0.0, 12.74], [0.0, 0.0, 14.7], [4.8, 2.77, 14.7], [3.2, 0.0, 14.7], [1.6, 2.77, 14.7], [0.0, 3.7, 15.35], [1.6, 0.92, 15.35], [3.2, 3.7, 15.35], [4.8, 0.92, 15.35], [1.6, 0.92, 17.31], [-0.0, 3.7, 17.31], [4.8, 0.92, 17.31], [3.2, 3.7, 17.31], [1.6, 4.62, 17.97], [3.2, 1.85, 17.97], [-1.6, 4.62, 17.97], [0.0, 1.85, 17.97], [3.2, 1.85, 19.93], [1.6, 4.62, 19.93], [-0.0, 1.85, 19.93], [-1.6, 4.62, 19.93], [0.0, 0.0, 20.58], [4.8, 2.77, 20.58], [3.2, 0.0, 20.58], [1.6, 2.77, 20.58], [-1.6, 2.77, 22.54], [-0.0, 0.0, 22.54], [1.6, 2.77, 22.54], [3.2, 0.0, 22.54], [1.6, 0.92, 23.19], [-0.0, 3.7, 23.19], [4.8, 0.92, 23.19], [3.2, 3.7, 23.19], [-0.0, 3.69, 25.15], [1.6, 0.92, 25.15], [3.2, 3.69, 25.15], [4.8, 0.92, 25.16], [3.19, 1.85, 25.79], [1.6, 4.61, 25.79], [0.0, 1.85, 25.79], [-1.6, 4.62, 25.78], [1.59, 4.61, 27.75], [3.19, 1.85, 27.76], [-1.61, 4.62, 27.75], [0.01, 1.85, 27.75], [4.8, 2.78, 28.4], [3.21, 5.54, 28.4], [1.59, 2.77, 28.44], [-0.01, 5.54, 28.4], [1.59, 2.78, 30.37], [-0.01, 1.85, 40.75], [1.6, 2.77, 38.31], [0.0, 1.85, 35.69], [1.6, 2.78, 32.89], [-0.19, 1.73, 30.43], [3.19, 1.85, 40.75], [-1.6, 2.77, 38.31], [3.2, 1.85, 35.69], [-1.6, 2.77, 33.13], [3.37, 1.74, 30.42], [-1.61, 4.62, 40.75], [0.0, 5.54, 38.31], [-1.6, 4.62, 35.69], [3.21, 0.0, 33.13], [-1.6, 4.61, 30.49], [1.59, 4.62, 40.75], [-3.2, 5.54, 38.31], [1.6, 4.62, 35.69], [-3.19, 5.54, 33.13], [1.6, 4.84, 30.43]], "relaxed_positions_A": [[-1.55, 2.75, 7.25], [0.0, 0.06, 7.25], [1.55, 2.75, 7.25], [1.67, 0.9, 7.43], [-0.0, 3.78, 7.42], [4.74, 0.89, 7.43], [3.2, 3.7, 7.48], [0.0, 3.71, 9.47], [1.61, 0.92, 9.47], [3.2, 3.7, 9.52], [4.8, 0.92, 9.47], [3.2, 1.84, 10.13], [1.6, 4.63, 10.13], [0.0, 1.85, 10.11], [-1.59, 4.62, 10.13], [1.6, 4.62, 12.08], [3.2, 1.85, 12.08], [-1.6, 4.62, 12.08], [0.0, 1.85, 12.08], [-1.6, 2.77, 12.74], [0.0, 0.0, 12.74], [1.6, 2.77, 12.74], [3.2, 0.0, 12.74], [0.0, 0.0, 14.7], [4.8, 2.77, 14.7], [3.2, 0.0, 14.7], [1.6, 2.77, 14.7], [0.0, 3.7, 15.35], [1.6, 0.92, 15.35], [3.2, 3.7, 15.35], [4.8, 0.92, 15.35], [1.6, 0.92, 17.31], [0.0, 3.7, 17.31], [4.8, 0.92, 17.31], [3.2, 3.7, 17.31], [1.6, 4.62, 17.97], [3.2, 1.85, 17.97], [-1.6, 4.62, 17.97], [0.0, 1.85, 17.97], [3.2, 1.85, 19.93], [1.6, 4.62, 19.93], [0.0, 1.85, 19.93], [-1.6, 4.62, 19.93], [0.0, 0.0, 20.58], [4.8, 2.77, 20.58], [3.2, 0.0, 20.58], [1.6, 2.77, 20.58], [-1.6, 2.77, 22.54], [0.0, 0.0, 22.54], [1.6, 2.77, 22.54], [3.2, 0.0, 22.54], [1.6, 0.92, 23.19], [0.0, 3.7, 23.19], [4.8, 0.92, 23.19], [3.2, 3.7, 23.19], [-0.0, 3.7, 25.16], [1.6, 0.92, 25.15], [3.21, 3.7, 25.15], [4.8, 0.92, 25.16], [3.2, 1.85, 25.8], [1.6, 4.62, 25.8], [0.0, 1.85, 25.8], [-1.6, 4.62, 25.82], [1.6, 4.62, 27.75], [3.2, 1.85, 27.75], [-1.6, 4.62, 27.79], [0.0, 1.85, 27.75], [4.8, 2.76, 28.46], [3.19, 5.55, 28.46], [1.6, 2.77, 28.41], [0.01, 5.55, 28.46], [1.6, 2.77, 30.28], [0.01, 1.83, 40.87], [1.63, 2.75, 38.43], [0.03, 1.83, 35.81], [1.6, 2.77, 32.99], [-0.19, 1.74, 30.59], [3.21, 1.83, 40.87], [-1.57, 2.75, 38.43], [3.23, 1.83, 35.81], [-1.6, 2.76, 33.25], [3.39, 1.74, 30.59], [-1.59, 4.6, 40.87], [0.03, 5.53, 38.43], [-1.57, 4.6, 35.81], [3.21, 0.01, 33.25], [-1.6, 4.62, 30.69], [1.61, 4.6, 40.87], [-3.17, 5.53, 38.43], [1.63, 4.6, 35.81], [-3.2, 5.54, 33.24], [1.6, 4.83, 30.59]], "largest_force_eV_per_A": 0.04}, "notes_on_the_results": {"warnings": ["Alone, the slab of BP has states deep in its gap, as a face that isn't fully reconstructed does. Its bare levels, the dipole and the work may therefore be far from a real surface's, and so may the line-up where the crystals hardly bond.", "Alone, the slab of BP has rearranged, moving an atom of B by 2.2 Å. Its bare levels are that slab's, and the work is measured against it.", "The comparison with measurements ranked the pairs of endings by their works of separation less the learned potential's costs of cutting their faces, and wasn't repeated with this ranking."]}, "run_times": ["structure search with the learned potential PET-MAD and D3 (92 atoms): 250 s on 16 vCPUs (AMD EPYC).", "r²SCAN+rVV10 potentials and edges of a bulk crystal in our DFT code (2 atoms): 6 s on 16 vCPUs (Intel Xeon).", "HSE06 band edges of a bulk crystal in our DFT code (2 atoms): 7 s on 16 vCPUs (Intel Xeon).", "r²SCAN+rVV10 relaxation of a slab in our DFT code, 5 runs (20 to 92 atoms): 33 to 282 s each on 16 vCPUs (AMD EPYC).", "r²SCAN+rVV10 single point of a slab in our DFT code, 5 runs (20 to 92 atoms): 22 to 206 s each on 16 vCPUs (AMD EPYC, Intel Xeon).", "r²SCAN+rVV10 single points of two or three slabs that differ in their far faces, for the ranking, in our DFT code (72 to 80 atoms): 77 s on 16 vCPUs (Intel Xeon).", "HSE06 band edges of BP, at listed points and over the zone, in our DFT code (2 atoms): 7 s on 16 vCPUs (AMD EPYC)."]}